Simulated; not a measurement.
{"material": "Pm-3m NdZn(110) on Pbcn CaB₂O₄(001)", "family": "metals on semiconductors and insulators", "design": {"substrate": "CaB2O4", "film": "NdZn", "fit": 1}, "method": "One abrupt interface between two stoichiometric slabs in vacuum, at 0 K, with the film strained to the substrate. Indices are on the axes of each space group's standard setting. Each crystal was relaxed beforehand in r²SCAN+rVV10 in VASP. The learned potential PET-MAD ranked its faces and endings, and with D3 chose the arrangement, and but for magnetic metals and some other magnets set the film's thinning and inner displacements and each slab's far face, which DFT holds as they are. r²SCAN+rVV10 in our DFT code (PAW, 480 eV, dipole correction) relaxed up to 6 Å on each side of the interface, and the same atoms of each slab alone, for up to three pairs of endings. The values are those of the pair with the highest work of separation less the cost of its two cuts, which is the potential's less what the bare slabs gain in DFT. Band edges are those of the unstrained bulk crystals in HSE06, plus any spin–orbit shift from r²SCAN in VASP, lined up by the atoms' potentials in each slab's middle, and followed to the interface along any field there.", "check_against_measurements": {"summary": "The barriers were compared with published measurements on 249 pairs, whatever face was measured and with a pair's two barriers related by its measured gap, and were 0.45 eV off for electrons and 0.53 for holes (root mean square), with the largest misses on wide gaps. Their differences between two substrates under one metal beat predicting none, though for electrons only narrowly without the gaps of over 5 eV, but those between two metals on one substrate didn't: they were 0.44 eV off against 0.38, though 70% of those measured at 0.2 eV or more had the right sign. The works were compared with those of 62 pairs, mostly from liquid drops on ceramics or glass and then raised by 28% (the median by which the solid metals' calculated surface energies exceed their liquids' measured surface tensions), and were 0.76 J/m² too high on average, most of all on nitrides, SiC and diamond, and their differences were worse than predicting none (1.04 against 0.54 J/m²). The dipole is unchecked. Where two metals' barriers were calculated to differ by 0.65 eV or more, the measured difference was typically a third of that, so a ranking of metals is the calculation's, and may not hold in real contacts. The 25 electron barriers that were calculated at 0.6 eV or less, with 1.5 eV or more for holes, were 0.5 eV too low on average. About a fifth of the library was added after this comparison: most of its magnets, ordered alloys and semimetals, every crystal of over 24 atoms, and those with Pr, Nd or a noble gas. Eleven electron barriers with those metals, seven of them Cr's, were then 0.77 eV off, or 0.43 without Cr on BN, which was 2.2 eV too low. Three more were stopped unfinished.", "properties": {"electron barrier": {"bar": "missed, with an error in a change of substrate of 0.63 eV, against a bar of 0.40 and 1.31 for predicting no change", "least_change_taken_as_resolved": "0.65 eV"}, "hole barrier": {"bar": "missed, with an error in a change of substrate of 0.80 eV, against a bar of 0.40 and 1.71 for predicting no change", "least_change_taken_as_resolved": "0.8 eV"}}, "failed": {"a barrier's change between two metals on one substrate": "an error of 0.44 eV, against a bar of 0.40 and 0.38 for predicting no change", "work of separation": "an error in a change of 1.04 J/m², against a bar of 0.45 and 0.54 for predicting no change"}}, "known_limit": "Against measurements of liquid metals on crystals with a gap, this method's works of separation did worse than predicting no change. They are those of ideal, clean faces, and can be many times the measured ones, above all on diamond, SiC and nitrides.", "warnings": ["The 4f electrons of Nd are held in the core, as for a trivalent atom, by pslibrary's PAW files with an added f projector that was set by agreement with VASP.", "Only those faces of CaB₂O₄ that have small cells were tried, so it may have one of lower energy.", "Nothing tests how far the two crystals would react in time, or whether this interface could be grown. Other faces, endings or oxygen contents can give very different values."], "substrate": {"formula": "CaB2O4", "space_group": "Pbcn", "lattice_lengths_A": [11.622, 4.276, 6.104], "face": "(001)", "cells_in_the_ending": 1, "outer_planes_before_relaxing": "B₂O₂, O₂ at 0.3 Å, Ca₂ at 1.0 Å, B₂O₂ at 1.6 Å", "on_the_relaxed_bare_face": "each element's outermost atom lies at a depth of 0.0 Å for B, 0.0 Å for O and 0.8 Å for Ca", "hse06_gap_eV": 7.22, "r2scan_rvv10_gap_without_spin_orbit_coupling_eV": 5.96, "spin_orbit_coupling_included": false, "bare_ionisation_energy_eV": 7.33, "bare_electron_affinity_eV": 0.11}, "film": {"formula": "NdZn", "space_group": "Pm-3m", "lattice_lengths_A": [3.652, 3.652, 3.652], "face": "(110)", "cells_in_the_ending": 1, "outer_planes_before_relaxing": "NdZn, NdZn at 2.6 Å", "on_the_relaxed_bare_face": "each element's outermost atom lies at a depth of 0.0 Å for Nd and 0.2 Å for Zn", "note": "The lattice lengths are the unstrained crystal's, and the bare levels the strained film's.", "bare_work_function_eV": 3.38}, "fit": "8 cells of NdZn(110) on 3 of CaB₂O₄(001), with [1-1-1] along [1-10], in 149.1 Å² and 332 atoms; the film is strained by +1.4% and −2.6% in the plane and +0.9% along its normal", "values": {"electron_barrier_eV": 2.14, "hole_barrier_eV": 5.08, "work_of_separation_J_per_m2": 0.61, "shortest_distance_across_A": 2.44, "interface_dipole_eV": 1.13}, "standard_errors": {}, "definitions": {"electron_barrier_eV": "The substrate's conduction edge less the Fermi level.", "hole_barrier_eV": "The Fermi level less the substrate's valence edge.", "work_of_separation_J_per_m2": "The energy to part the interface into two relaxed slabs, with the film still strained.", "shortest_distance_across_A": "The shortest distance between an atom of the substrate and one of the film.", "interface_dipole_eV": "How far joining raises the film's levels against the substrate's, from where a common vacuum level puts them."}, "search": ["the learned potential PET-MAD, with D3's dispersion, relaxed 32 placings, and has a work of separation of 0.74 J/m² for this one", "CaB₂O₄ ends, before relaxing and in one cell of its face, in B₂O₂, O₂ at 0.3 Å, Ca₂ at 1.0 Å, B₂O₂ at 1.6 Å", "NdZn ends, before relaxing and in one cell of its face, in NdZn, NdZn at 2.6 Å", "the potential has no spin, and was given La in place of Nd"], "other_endings": [], "bonding": "shortest distance across 2.44 Å (Nd–O, the film's atom first); contacts within 1.17 times their covalent radii and 0.7 Å of both atoms' shortest: Nd–O 5.4 per nm² at 2.44–2.75 Å, Nd–B 2.7 per nm² at 2.99–3.13 Å, Nd–Ca 1.3 per nm² at 3.94–4.05 Å", "structure": {"cell_A": [[4.276, 11.622, 0.0], [-12.829, 0.0, 0.0], [0.0, 0.0, 44.8]], "symbols": "O O B B O O Ca Ca O O B B O O O O B B O O Ca Ca O O B B O O O O B B O O Ca Ca O O B B O O O O B B O O Ca Ca O O B B O O O O B B O O Ca Ca O O B B O O O O B B O O Ca Ca O O B B O O O O B B O O Ca Ca O O B B O O O O B B O O Ca Ca O O B B O O O O B B O O Ca Ca O O B B O O O O B B O O Ca Ca O O B B O O O O B B O O Ca Ca O O B B O O O O B B O O Ca Ca O O B B O O O O B B O O Ca Ca O O B B O O O O B B O O Ca Ca O O B B O O O O B B O O Ca Ca O O B B O O O O B B O O Ca Ca O O B B O O O O B B O O Ca Ca O O B B O O O O B B O O Ca Ca O O B B O O Nd Zn Nd Zn Nd Zn Nd Zn Nd Zn Nd Zn Nd Zn Nd Zn Nd Zn Nd Zn Nd Zn Nd Zn Nd Zn Nd Zn Nd Zn Nd Zn Nd Zn Nd Zn Nd Zn Nd Zn Nd Zn Nd Zn Nd Zn Nd Zn Nd Zn Nd Zn Nd Zn Nd Zn Nd Zn Nd Zn Nd Zn Nd Zn Nd Zn Nd Zn Nd Zn Nd Zn Nd Zn Nd Zn Nd Zn Nd Zn", "substrate_atoms": 252, "positions_from_the_learned_potential_A": [[-5.27, 4.85, 7.16], [-7.41, 0.95, 7.17], [-4.87, 3.6, 7.14], [-7.0, 2.21, 7.14], [-5.61, 2.42, 7.17], [-7.75, 3.38, 7.17], [-5.17, 0.09, 7.91], [-7.31, 5.72, 7.9], [-7.97, 8.21, 8.1], [-5.83, 9.22, 8.11], [-7.2, 9.34, 8.41], [-5.06, 8.09, 8.41], [-7.66, 10.47, 8.91], [-5.52, 6.96, 8.91], [-5.26, 1.01, 9.98], [-7.4, 4.8, 9.98], [-5.69, 2.24, 10.2], [-7.83, 3.57, 10.2], [-4.93, 3.39, 10.34], [-7.07, 2.42, 10.34], [-3.29, 11.59, 10.93], [-5.43, 5.84, 10.93], [-7.09, 9.21, 11.63], [-4.95, 8.22, 11.63], [-7.84, 8.05, 11.73], [-5.7, 9.38, 11.73], [-7.4, 6.81, 11.89], [-5.26, 10.62, 11.89], [-5.43, 4.81, 13.03], [-7.57, 1.0, 13.03], [-4.99, 3.58, 13.23], [-7.13, 2.24, 13.23], [-5.74, 2.41, 13.36], [-7.88, 3.4, 13.36], [-5.25, 0.0, 13.99], [-7.39, 5.81, 13.99], [-7.88, 8.22, 14.61], [-5.74, 9.21, 14.61], [-7.13, 9.39, 14.74], [-4.99, 8.05, 14.74], [-7.57, 10.62, 14.94], [-5.43, 6.81, 14.94], [-5.26, 1.0, 16.08], [-7.4, 4.81, 16.08], [-5.7, 2.24, 16.28], [-7.84, 3.58, 16.28], [-4.95, 3.4, 16.42], [-7.09, 2.41, 16.42], [-7.58, 0.0, 17.04], [-5.44, 5.81, 17.04], [-7.09, 9.21, 17.66], [-4.95, 8.22, 17.66], [-7.84, 8.05, 17.79], [-5.7, 9.39, 17.79], [-7.4, 6.81, 18.0], [-5.26, 10.62, 18.0], [-5.41, 4.83, 19.23], [-7.57, 1.0, 19.2], [-5.0, 3.58, 19.39], [-7.14, 2.24, 19.36], [-5.76, 2.43, 19.51], [-7.9, 3.4, 19.46], [-5.34, 0.0, 20.02], [-7.43, 5.8, 20.01], [-8.03, 8.22, 20.67], [-5.89, 9.19, 20.66], [-7.26, 9.36, 20.87], [-5.14, 8.05, 20.89], [-7.71, 10.56, 21.22], [-5.61, 6.86, 21.24], [-5.42, 0.93, 22.27], [-7.51, 4.78, 22.16], [-5.82, 2.19, 22.43], [-7.93, 3.56, 22.44], [-5.04, 3.33, 22.5], [-7.19, 2.4, 22.58], [-3.41, 11.49, 23.09], [-5.58, 5.62, 23.1], [-6.85, 8.82, 24.68], [-4.75, 7.94, 24.19], [-7.77, 7.82, 24.27], [-5.55, 9.12, 24.14], [-7.45, 6.54, 24.3], [-5.32, 10.31, 23.67], [-1.0, 4.85, 7.16], [-3.13, 0.95, 7.17], [-0.59, 3.6, 7.14], [-2.73, 2.21, 7.14], [-1.34, 2.42, 7.17], [-3.48, 3.38, 7.17], [-0.9, 0.09, 7.91], [-3.04, 5.72, 7.9], [-3.69, 8.21, 8.1], [-1.55, 9.22, 8.11], [-2.93, 9.34, 8.41], [-0.79, 8.09, 8.41], [-3.38, 10.47, 8.91], [-1.24, 6.96, 8.91], [-0.98, 1.01, 9.98], [-3.12, 4.8, 9.98], [-1.41, 2.24, 10.2], [-3.55, 3.57, 10.2], [-0.65, 3.39, 10.34], [-2.79, 2.42, 10.34], [0.99, 11.59, 10.93], [-1.15, 5.84, 10.93], [-2.81, 9.21, 11.63], [-0.67, 8.22, 11.63], [-3.56, 8.05, 11.73], [-1.42, 9.38, 11.73], [-3.13, 6.81, 11.89], [-0.99, 10.62, 11.89], [-1.15, 4.81, 13.03], [-3.29, 1.0, 13.03], [-0.72, 3.58, 13.23], [-2.85, 2.24, 13.23], [-1.47, 2.41, 13.36], [-3.61, 3.4, 13.36], [-0.98, 0.0, 13.99], [-3.11, 5.81, 13.99], [-3.61, 8.22, 14.61], [-1.47, 9.21, 14.61], [-2.85, 9.39, 14.74], [-0.72, 8.05, 14.74], [-3.29, 10.62, 14.94], [-1.15, 6.81, 14.94], [-0.99, 1.0, 16.08], [-3.13, 4.81, 16.08], [-1.42, 2.24, 16.28], [-3.56, 3.58, 16.28], [-0.67, 3.4, 16.42], [-2.81, 2.41, 16.42], [-3.3, 0.0, 17.04], [-1.16, 5.81, 17.04], [-2.81, 9.21, 17.66], [-0.67, 8.22, 17.66], [-3.56, 8.05, 17.79], [-1.42, 9.39, 17.79], [-3.13, 6.81, 18.0], [-0.99, 10.62, 18.0], [-1.15, 4.78, 19.2], [-3.3, 0.97, 19.22], [-0.73, 3.55, 19.41], [-2.87, 2.21, 19.4], [-1.49, 2.39, 19.57], [-3.62, 3.38, 19.53], [3.27, 11.61, 20.07], [-3.17, 5.78, 20.02], [-3.76, 8.19, 20.72], [-1.61, 9.18, 20.65], [-2.99, 9.34, 20.82], [-0.84, 8.04, 20.78], [-3.41, 10.57, 21.08], [-1.27, 6.81, 21.05], [-1.06, 0.94, 22.4], [-3.24, 4.79, 22.26], [-1.5, 2.19, 22.44], [-3.65, 3.53, 22.38], [-0.76, 3.37, 22.5], [-2.89, 2.37, 22.48], [-3.46, 0.03, 23.08], [-1.15, 5.75, 22.97], [-2.64, 8.89, 23.69], [-0.35, 8.23, 23.57], [-3.34, 7.77, 24.12], [-1.29, 9.22, 23.83], [-2.85, 6.57, 24.39], [-0.97, 10.47, 24.19], [-9.55, 4.85, 7.16], [-11.69, 0.95, 7.17], [-9.14, 3.6, 7.14], [-11.28, 2.21, 7.14], [-9.89, 2.42, 7.17], [0.8, 3.38, 7.17], [-9.45, 0.09, 7.91], [1.24, 5.72, 7.9], [0.58, 8.21, 8.1], [2.72, 9.22, 8.11], [1.35, 9.34, 8.41], [-9.34, 8.09, 8.41], [0.89, 10.47, 8.91], [-9.79, 6.96, 8.91], [-9.53, 1.01, 9.98], [1.16, 4.8, 9.98], [-9.96, 2.24, 10.2], [0.73, 3.57, 10.2], [-9.21, 3.39, 10.34], [-11.35, 2.42, 10.34], [-7.57, 11.59, 10.93], [-9.7, 5.84, 10.93], [1.47, 9.21, 11.63], [-9.22, 8.22, 11.63], [0.71, 8.05, 11.73], [2.85, 9.38, 11.73], [1.15, 6.81, 11.89], [3.29, 10.62, 11.89], [-9.7, 4.81, 13.03], [-11.84, 1.0, 13.03], [-9.27, 3.58, 13.23], [-11.41, 2.24, 13.23], [-10.02, 2.41, 13.36], [0.67, 3.4, 13.36], [-9.53, 0.0, 13.99], [1.16, 5.81, 13.99], [0.67, 8.22, 14.61], [2.81, 9.21, 14.61], [1.42, 9.39, 14.74], [-9.27, 8.05, 14.74], [0.99, 10.62, 14.94], [-9.7, 6.81, 14.94], [-9.54, 1.0, 16.08], [1.15, 4.81, 16.08], [-9.98, 2.24, 16.28], [0.72, 3.58, 16.28], [-9.22, 3.4, 16.42], [-11.36, 2.41, 16.42], [-11.85, 0.0, 17.04], [-9.72, 5.81, 17.04], [1.47, 9.21, 17.66], [-9.22, 8.22, 17.66], [0.72, 8.05, 17.79], [2.85, 9.39, 17.79], [1.15, 6.81, 18.0], [3.29, 10.62, 18.0], [-9.72, 4.82, 19.22], [-11.83, 0.97, 19.26], [-9.28, 3.58, 19.37], [-11.41, 2.22, 19.42], [-10.03, 2.42, 19.54], [0.65, 3.37, 19.58], [-9.56, 0.01, 20.03], [1.1, 5.79, 20.01], [0.54, 8.22, 20.64], [2.66, 9.24, 20.67], [1.28, 9.38, 20.82], [-9.41, 8.08, 20.82], [0.81, 10.58, 21.13], [-9.88, 6.87, 21.1], [-9.62, 1.03, 22.29], [1.04, 4.85, 22.35], [-10.05, 2.27, 22.49], [0.63, 3.59, 22.46], [-9.31, 3.43, 22.66], [-11.43, 2.44, 22.57], [-11.72, 0.07, 23.11], [-9.7, 5.86, 23.03], [1.77, 9.38, 23.77], [-8.99, 8.27, 23.79], [1.02, 8.2, 23.89], [3.16, 9.45, 24.07], [1.49, 7.04, 24.34], [3.72, 10.58, 24.51], [-7.54, 1.58, 37.66], [-4.33, 1.58, 37.35], [-5.4, 3.02, 34.77], [-6.47, 0.12, 35.1], [-7.54, 1.57, 32.18], [-4.33, 1.57, 32.18], [-5.41, 2.93, 29.47], [-2.13, 11.46, 29.41], [-7.74, 1.56, 27.06], [-4.3, 2.0, 26.74], [-5.41, 7.39, 37.66], [-2.2, 7.39, 37.35], [-3.26, 8.83, 34.77], [-4.33, 5.93, 35.1], [-5.4, 7.38, 32.18], [-2.2, 7.38, 32.18], [-3.64, 8.72, 29.69], [-4.02, 5.72, 29.04], [-5.8, 7.18, 26.58], [-2.22, 7.81, 27.36], [-1.13, 10.29, 37.66], [2.08, 10.29, 37.35], [-3.26, 0.12, 34.77], [-0.05, 8.84, 35.1], [-1.13, 10.29, 32.18], [2.08, 10.29, 32.18], [-3.18, 0.3, 29.55], [-0.35, 9.03, 29.23], [-0.97, 10.61, 26.65], [2.01, 9.86, 27.36], [-1.13, 1.58, 37.66], [-10.75, 1.58, 37.35], [1.01, 3.02, 34.77], [-0.05, 0.12, 35.1], [-1.13, 1.57, 32.18], [-10.75, 1.57, 32.18], [0.83, 2.89, 29.44], [4.21, 11.44, 29.33], [-1.35, 1.17, 26.45], [-11.08, 1.7, 26.69], [-3.27, 4.48, 37.66], [-0.06, 4.48, 37.35], [-1.12, 5.93, 34.77], [-2.19, 3.03, 35.1], [-3.27, 4.48, 32.18], [-0.06, 4.48, 32.18], [-0.88, 5.98, 29.56], [-2.3, 3.25, 28.88], [-2.88, 4.93, 26.33], [0.12, 3.97, 26.73], [1.01, 7.39, 37.66], [-8.61, 7.39, 37.35], [3.15, 8.83, 34.77], [2.09, 5.93, 35.1], [1.01, 7.38, 32.18], [-8.61, 7.38, 32.18], [2.78, 8.63, 29.86], [-10.44, 5.65, 29.29], [0.91, 6.96, 26.7], [-8.89, 7.47, 27.46], [-7.54, 10.29, 37.66], [-4.33, 10.29, 37.35], [-9.68, 0.12, 34.77], [-6.47, 8.84, 35.1], [-7.54, 10.29, 32.18], [-4.33, 10.29, 32.18], [-9.68, 0.19, 29.46], [-6.88, 8.95, 29.33], [-7.71, 10.21, 26.66], [-4.07, 10.05, 27.07], [-9.68, 4.48, 37.66], [-6.47, 4.48, 37.35], [-7.54, 5.93, 34.77], [-8.6, 3.03, 35.1], [-9.68, 4.48, 32.18], [-6.47, 4.48, 32.18], [-7.2, 5.91, 29.56], [-8.78, 3.2, 29.55], [-9.16, 4.44, 26.8], [-5.87, 4.14, 26.7]], "relaxed_positions_A": [[-5.27, 4.85, 7.16], [-7.41, 0.95, 7.17], [-4.87, 3.6, 7.14], [-7.0, 2.21, 7.14], [-5.61, 2.42, 7.17], [-7.75, 3.38, 7.17], [-5.17, 0.09, 7.91], [-7.31, 5.72, 7.9], [-7.97, 8.21, 8.1], [-5.83, 9.22, 8.11], [-7.2, 9.34, 8.41], [-5.06, 8.09, 8.41], [-7.66, 10.47, 8.91], [-5.52, 6.96, 8.91], [-5.26, 1.01, 9.98], [-7.4, 4.8, 9.98], [-5.69, 2.24, 10.2], [-7.83, 3.57, 10.2], [-4.93, 3.39, 10.34], [-7.07, 2.42, 10.34], [-3.29, 11.59, 10.93], [-5.43, 5.84, 10.93], [-7.09, 9.21, 11.63], [-4.95, 8.22, 11.63], [-7.84, 8.05, 11.73], [-5.7, 9.38, 11.73], [-7.4, 6.81, 11.89], [-5.26, 10.62, 11.89], [-5.43, 4.81, 13.03], [-7.57, 1.0, 13.03], [-4.99, 3.58, 13.23], [-7.13, 2.24, 13.23], [-5.74, 2.41, 13.36], [-7.88, 3.4, 13.36], [-5.25, 0.0, 13.99], [-7.39, 5.81, 13.99], [-7.88, 8.22, 14.61], [-5.74, 9.21, 14.61], [-7.13, 9.39, 14.74], [-4.99, 8.05, 14.74], [-7.57, 10.62, 14.94], [-5.43, 6.81, 14.94], [-5.26, 1.0, 16.08], [-7.4, 4.81, 16.08], [-5.7, 2.24, 16.28], [-7.84, 3.58, 16.28], [-4.95, 3.4, 16.42], [-7.09, 2.41, 16.42], [-7.58, 0.0, 17.04], [-5.44, 5.81, 17.04], [-7.09, 9.21, 17.66], [-4.95, 8.22, 17.66], [-7.84, 8.05, 17.79], [-5.7, 9.39, 17.79], [-7.4, 6.81, 18.0], [-5.26, 10.62, 18.0], [-5.42, 4.83, 19.16], [-7.58, 1.01, 19.13], [-5.0, 3.58, 19.34], [-7.15, 2.25, 19.31], [-5.76, 2.43, 19.44], [-7.9, 3.41, 19.41], [-5.29, -0.0, 20.07], [-7.4, 5.82, 20.08], [-7.94, 8.23, 20.64], [-5.79, 9.18, 20.55], [-7.16, 9.37, 20.79], [-5.04, 8.04, 20.8], [-7.58, 10.58, 21.11], [-5.47, 6.84, 21.13], [-5.33, 0.97, 22.18], [-7.4, 4.76, 22.12], [-5.75, 2.21, 22.4], [-7.85, 3.56, 22.44], [-4.96, 3.35, 22.43], [-7.12, 2.39, 22.61], [-3.37, 11.5, 23.11], [-5.49, 5.63, 23.1], [-6.91, 9.03, 24.48], [-4.84, 8.0, 24.09], [-7.77, 7.99, 24.02], [-5.59, 9.19, 23.93], [-7.35, 6.75, 23.98], [-5.31, 10.29, 23.3], [-1.0, 4.85, 7.16], [-3.13, 0.95, 7.17], [-0.59, 3.6, 7.14], [-2.73, 2.21, 7.14], [-1.34, 2.42, 7.17], [-3.48, 3.38, 7.17], [-0.9, 0.09, 7.91], [-3.04, 5.72, 7.9], [-3.69, 8.21, 8.1], [-1.55, 9.22, 8.11], [-2.93, 9.34, 8.41], [-0.79, 8.09, 8.41], [-3.38, 10.47, 8.91], [-1.24, 6.96, 8.91], [-0.98, 1.01, 9.98], [-3.12, 4.8, 9.98], [-1.41, 2.24, 10.2], [-3.55, 3.57, 10.2], [-0.65, 3.39, 10.34], [-2.79, 2.42, 10.34], [0.99, 11.59, 10.93], [-1.15, 5.84, 10.93], [-2.81, 9.21, 11.63], [-0.67, 8.22, 11.63], [-3.56, 8.05, 11.73], [-1.42, 9.38, 11.73], [-3.13, 6.81, 11.89], [-0.99, 10.62, 11.89], [-1.15, 4.81, 13.03], [-3.29, 1.0, 13.03], [-0.72, 3.58, 13.23], [-2.85, 2.24, 13.23], [-1.47, 2.41, 13.36], [-3.61, 3.4, 13.36], [-0.98, 0.0, 13.99], [-3.11, 5.81, 13.99], [-3.61, 8.22, 14.61], [-1.47, 9.21, 14.61], [-2.85, 9.39, 14.74], [-0.72, 8.05, 14.74], [-3.29, 10.62, 14.94], [-1.15, 6.81, 14.94], [-0.99, 1.0, 16.08], [-3.13, 4.81, 16.08], [-1.42, 2.24, 16.28], [-3.56, 3.58, 16.28], [-0.67, 3.4, 16.42], [-2.81, 2.41, 16.42], [-3.3, 0.0, 17.04], [-1.16, 5.81, 17.04], [-2.81, 9.21, 17.66], [-0.67, 8.22, 17.66], [-3.56, 8.05, 17.79], [-1.42, 9.39, 17.79], [-3.13, 6.81, 18.0], [-0.99, 10.62, 18.0], [-1.17, 4.79, 19.13], [-3.31, 1.0, 19.13], [-0.73, 3.56, 19.35], [-2.87, 2.23, 19.34], [-1.49, 2.4, 19.48], [-3.62, 3.39, 19.46], [3.3, 11.61, 20.12], [-3.11, 5.8, 20.09], [-3.65, 8.21, 20.65], [-1.5, 9.17, 20.66], [-2.88, 9.35, 20.79], [-0.74, 8.02, 20.82], [-3.29, 10.6, 20.99], [-1.16, 6.78, 21.04], [-0.97, 0.96, 22.27], [-3.14, 4.77, 22.2], [-1.42, 2.21, 22.37], [-3.57, 3.53, 22.34], [-0.69, 3.39, 22.42], [-2.82, 2.36, 22.42], [-3.44, 0.06, 23.15], [-1.07, 5.74, 23.1], [-2.73, 8.91, 23.53], [-0.44, 8.27, 23.42], [-3.43, 7.81, 24.0], [-1.38, 9.26, 23.69], [-2.96, 6.59, 24.26], [-1.09, 10.52, 24.01], [-9.55, 4.85, 7.16], [-11.69, 0.95, 7.17], [-9.14, 3.6, 7.14], [-11.28, 2.21, 7.14], [-9.89, 2.42, 7.17], [0.8, 3.38, 7.17], [-9.45, 0.09, 7.91], [1.24, 5.72, 7.9], [0.58, 8.21, 8.1], [2.72, 9.22, 8.11], [1.35, 9.34, 8.41], [-9.34, 8.09, 8.41], [0.89, 10.47, 8.91], [-9.79, 6.96, 8.91], [-9.53, 1.01, 9.98], [1.16, 4.8, 9.98], [-9.96, 2.24, 10.2], [0.73, 3.57, 10.2], [-9.21, 3.39, 10.34], [-11.35, 2.42, 10.34], [-7.57, 11.59, 10.93], [-9.7, 5.84, 10.93], [1.47, 9.21, 11.63], [-9.22, 8.22, 11.63], [0.71, 8.05, 11.73], [2.85, 9.38, 11.73], [1.15, 6.81, 11.89], [3.29, 10.62, 11.89], [-9.7, 4.81, 13.03], [-11.84, 1.0, 13.03], [-9.27, 3.58, 13.23], [-11.41, 2.24, 13.23], [-10.02, 2.41, 13.36], [0.67, 3.4, 13.36], [-9.53, 0.0, 13.99], [1.16, 5.81, 13.99], [0.67, 8.22, 14.61], [2.81, 9.21, 14.61], [1.42, 9.39, 14.74], [-9.27, 8.05, 14.74], [0.99, 10.62, 14.94], [-9.7, 6.81, 14.94], [-9.54, 1.0, 16.08], [1.15, 4.81, 16.08], [-9.98, 2.24, 16.28], [0.72, 3.58, 16.28], [-9.22, 3.4, 16.42], [-11.36, 2.41, 16.42], [-11.85, 0.0, 17.04], [-9.72, 5.81, 17.04], [1.47, 9.21, 17.66], [-9.22, 8.22, 17.66], [0.72, 8.05, 17.79], [2.85, 9.39, 17.79], [1.15, 6.81, 18.0], [3.29, 10.62, 18.0], [-9.73, 4.81, 19.14], [-11.85, 0.99, 19.16], [-9.29, 3.58, 19.32], [-11.42, 2.23, 19.35], [-10.03, 2.41, 19.45], [0.65, 3.39, 19.49], [-9.52, -0.01, 20.1], [1.15, 5.81, 20.09], [0.64, 8.23, 20.68], [2.77, 9.22, 20.68], [1.38, 9.4, 20.83], [-9.31, 8.06, 20.83], [0.93, 10.62, 21.06], [-9.75, 6.83, 21.07], [-9.53, 1.07, 22.18], [1.12, 4.85, 22.26], [-9.98, 2.29, 22.42], [0.7, 3.59, 22.39], [-9.23, 3.44, 22.63], [-11.37, 2.44, 22.46], [-11.67, 0.09, 23.1], [-9.64, 5.88, 23.14], [1.69, 9.41, 23.58], [-9.03, 8.35, 23.55], [0.94, 8.24, 23.7], [3.08, 9.5, 23.9], [1.39, 7.06, 24.11], [3.62, 10.62, 24.36], [-7.83, 1.6, 37.22], [-4.62, 1.6, 36.91], [-5.68, 3.04, 34.34], [-6.75, 0.14, 34.66], [-7.83, 1.59, 31.74], [-4.62, 1.59, 31.74], [-5.74, 2.97, 29.15], [-2.55, 11.61, 29.14], [-7.95, 1.63, 26.75], [-4.59, 2.09, 26.45], [-5.69, 7.41, 37.22], [-2.48, 7.41, 36.91], [-3.55, 8.85, 34.34], [-4.61, 5.95, 34.66], [-5.69, 7.4, 31.74], [-2.48, 7.4, 31.74], [-3.81, 8.78, 29.19], [-4.5, 5.79, 28.92], [-6.02, 7.25, 26.33], [-2.29, 7.87, 26.98], [-1.41, 10.31, 37.22], [1.8, 10.31, 36.91], [-3.55, 0.14, 34.34], [-0.33, 8.86, 34.66], [-1.41, 10.31, 31.74], [1.8, 10.31, 31.74], [-3.51, 0.25, 29.23], [-0.52, 8.98, 28.96], [-1.26, 10.75, 26.44], [1.75, 10.12, 26.91], [-1.41, 1.6, 37.22], [-11.03, 1.6, 36.91], [0.73, 3.04, 34.34], [-0.33, 0.14, 34.66], [-1.41, 1.59, 31.74], [-11.03, 1.59, 31.74], [0.59, 2.96, 29.17], [3.92, 11.64, 29.09], [-1.52, 1.51, 26.51], [-11.23, 1.69, 26.52], [-3.55, 4.5, 37.22], [-0.34, 4.5, 36.91], [-1.41, 5.95, 34.34], [-2.47, 3.04, 34.66], [-3.55, 4.5, 31.74], [-0.34, 4.5, 31.74], [-1.3, 5.99, 29.22], [-2.65, 3.24, 28.84], [-3.14, 5.01, 26.25], [-0.09, 4.19, 26.44], [0.73, 7.41, 37.22], [-8.89, 7.41, 36.91], [2.87, 8.85, 34.34], [1.8, 5.95, 34.66], [0.73, 7.4, 31.74], [-8.89, 7.4, 31.74], [2.69, 8.8, 29.32], [-10.92, 5.87, 29.14], [0.78, 7.13, 26.47], [-9.05, 7.47, 26.96], [-7.83, 10.31, 37.22], [-4.62, 10.31, 36.91], [-9.96, 0.14, 34.34], [-6.75, 8.86, 34.66], [-7.83, 10.31, 31.74], [-4.62, 10.31, 31.74], [-10.02, 0.13, 29.19], [-7.0, 8.83, 29.08], [-7.89, 10.3, 26.51], [-4.31, 10.25, 26.68], [-9.97, 4.5, 37.22], [-6.76, 4.5, 36.91], [-7.82, 5.95, 34.34], [-8.89, 3.04, 34.66], [-9.96, 4.5, 31.74], [-6.76, 4.5, 31.74], [-7.69, 5.87, 29.19], [-9.01, 3.01, 29.31], [-9.78, 4.42, 26.79], [-6.14, 4.25, 26.4]], "largest_force_eV_per_A": 0.137}, "run_times": ["structure search with the learned potential PET-MAD and D3 (332 atoms): 1,772 s on 16 vCPUs (AMD EPYC).", "r²SCAN+rVV10 potentials and edges of a bulk crystal in our DFT code (28 atoms): 9 s on 16 vCPUs (AMD EPYC).", "HSE06 band edges of a bulk crystal in our DFT code (28 atoms): 10 s on 60 vCPUs (AMD EPYC).", "r²SCAN+rVV10 relaxation of a slab in our DFT code, 3 runs (252 to 332 atoms): 230 to 3,937 s each on 16 vCPUs (Intel Xeon).", "r²SCAN+rVV10 single point of a slab in our DFT code (332 atoms): 655 s on 60 vCPUs (Intel Xeon).", "r²SCAN+rVV10 single point of a slab in our DFT code, 2 runs (80 to 252 atoms): 98 to 181 s each on 16 vCPUs (Intel Xeon).", "r²SCAN+rVV10 relaxation of a slab in our DFT code (80 atoms): 468 s on 16 vCPUs (Intel Xeon)."]}